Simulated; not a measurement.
{"property": "ideal strength in uniaxial strain", "host": "BAs", "host_structure": "zinc-blende", "load": "uniaxial strain normal to (1 1 1)", "series": ["Ideal strengths of zinc-blende BAs", "The ideal strength of zinc-blende crystals in uniaxial strain normal to (1 1 1)"], "definition": "The crystal is stretched along z, the normal to (1 1 1), with that plane's lattice held, as in a film on a rigid substrate. Its atoms relax, and its planes may slide. The x axis is along [1 -1 0]. The ideal strength is the first peak of the true stress against the engineering strain, along a path that keeps the cell's periodicity and the symmetry that the load leaves. It is an upper bound for a crystal with no defects, and real ones usually fail far below it.", "method": "r²SCAN, PBEsol and RPBE each relaxed the crystal and followed its own path, in VASP 6.6.1 (a patched build), in a cell of 2 atoms with 10,648 k-points and Gaussian smearing of 0.1 eV. All values are from plane waves to 600 eV and the PAW datasets B_GW and As_d. Stresses were corrected for the basis's Pulay stress. An optimiser of ours relaxed whatever the load's symmetry leaves free, until what was left should change the stress by about 1% or 0.02 GPa, though a point, even the peak, can be some 6% high where the crystal is about to give way. The highest point was then nudged, within that symmetry, and relaxed again more tightly. A fall of under 2% or 0.03 GPa isn't counted as a peak. The peak is the highest calculated point, so its strain can be off by half a step, and its stress can be about 2% low. HSE06 is a single point at r²SCAN's peak, on 216 k-points. Its stress is the slope of its energy along that path, with r²SCAN's change to the finer mesh added, so it only estimates its own peak. The runs had no spin. r²SCAN's path was tested near its highest stress, and further back if it was unstable there. The test took the phonons by finite displacements (Phonopy), at the 16 wavevectors of a supercell of 32 atoms with 108 k-points, and long waves in every direction from the elastic constants under that stress. It misses instabilities at other wavevectors, and any that has healed by that strain. Wavevectors are in the conventional cell's reciprocal vectors. Gaps are those on the k-mesh. There is no spin–orbit coupling, zero-point motion or temperature.", "known_errors": "Values of this sort haven't been checked against measurements. In a sample of cases, a finer k-mesh with less smearing moved most peaks by under 1%, but several metals' by up to 7%. Where a curve pauses, the mesh can also decide whether that pause counts as the first peak, and so change the value severalfold. Single points in a second code, our DFT code, on the same structures gave most peak stresses within 2%, and all over 1 GPa within 6%. Where PBEsol's peak was estimated in the same way as HSE06's, as a test, it missed that functional's own by 1% at the median, but by over 10% in a few cases.", "peak_stress_GPa": {"r2SCAN": 27.8, "PBEsol": 28.8, "RPBE": 24.6, "HSE06": 30.5}, "agreement": "The methods span 5.9 GPa, or 21% of their mean size.", "strain_at_the_peak_percent": {"r2SCAN": 15.0, "PBEsol": 15.0, "RPBE": 14.2}, "how_the_path_ends": {"r2SCAN, PBEsol and RPBE": "The stress passes through a smooth peak."}, "earlier_instability": "In r²SCAN no tested phonon or long wave is clearly unstable at a strain of 12.0%, where the stress is 96% of its highest.", "peak_stress_over_modulus_under_this_load_r2SCAN": 0.08, "unstrained_crystal": {"space_group": "F-43m (216)", "conventional_cell_to_which_the_indices_refer": {"r2SCAN": {"a_ang": 4.786}, "PBEsol": {"a_ang": 4.767}, "RPBE": {"a_ang": 4.839}}, "modulus_under_this_load_from_the_elastic_constants_r2SCAN_GPa": 348, "the_same_from_a_parabola_through_the_path's_first_three_points_r2SCAN_GPa": 348, "structure_r2SCAN": {"cell_ang": [[-1.692, -0.977, 2.763], [1.692, -0.977, 2.763], [0.0, 1.954, 2.763]], "atoms_ang": ["B 0.000 0.000 0.000", "As 0.000 0.000 2.072"]}}, "path_r2SCAN": {"columns": ["strain_percent", "stress_GPa", "energy_meV_per_atom", "volume_change_percent", "the_B–As_bond_that_stretches_most_ang", "gap_eV"], "rows": ["0.0 | 0.0 | 0.0 | 0.0 | 2.072 | 1.37", "1.2 | 4.04 | 2.1 | 1.2 | 2.092 | 1.34", "3.0 | 9.57 | 12.7 | 3.0 | 2.124 | 1.3", "6.0 | 17.3 | 47.6 | 6.0 | 2.183 | 1.22", "9.0 | 23.2 | 100.0 | 9.0 | 2.251 | 1.14", "12.0 | 26.9 | 164.6 | 12.0 | 2.329 | 1.01", "15.0 | 27.8 | 235.5 | 15.0 | 2.426 | 0.59", "16.5 | 27.3 | 270.9 | 16.5 | 2.478 | 0.52", "18.0 | 25.4 | 304.5 | 18.0 | 2.545 | 0.68"]}, "tests_of_stability_r2SCAN": {"columns": ["strain_percent", "lowest_phonon", "stiffness_of_the_softest_long_wave_GPa"], "rows": ["12.0 | 4.57 THz at q = (0, 0.5, -0.5) | 70.3"]}, "path_PBEsol_strain_percent_and_stress_GPa": "0.0 0.01; 1.2 3.97; 3.0 9.44; 6.0 17.2; 9.0 23.1; 12.0 27.2; 15.0 28.8; 16.5 28.8; 18.0 27.6", "path_RPBE_strain_percent_and_stress_GPa": "0.0 -0.01; 1.2 3.63; 3.0 8.58; 6.0 15.5; 9.0 20.6; 12.0 23.8; 14.2 24.6; 15.0 24.4; 16.5 23.8; 18.0 21.7", "at_the_highest_stress_r2SCAN": {"space_group": "R3m (160)", "stresses_xx_yy_zz_yz_xz_xy_GPa_tension_positive": [2.18, 2.18, 27.8, 0.0, 0.0, 0.0], "bonds_in_the_cell_with_their_lengths_unstrained_and_here_ang": ["1 B–As: 2.07 to 2.43", "3 B–As: 2.07 to 2.09"], "structure": {"cell_ang": [[-1.692, -0.977, 3.178], [1.692, -0.977, 3.178], [0.0, 1.954, 3.178]], "atoms_ang": ["B 0.000 0.000 -0.021", "As 0.000 0.000 2.405"]}}, "gaps_there_on_HSE06's_mesh_eV": {"HSE06": 1.12, "r2SCAN": 0.59}, "run_times": ["r²SCAN relaxation of the crystal, in VASP (2 atoms): 215 s on 16 vCPUs (AMD EPYC).", "r²SCAN relaxations along the path, in VASP (2 atoms): 813 s on 16 vCPUs (AMD EPYC).", "HSE06 single point at the peak, in VASP (2 atoms): 188 s on 32 vCPUs (AMD EPYC).", "r²SCAN single point at the peak, in VASP (2 atoms): 10 s on 16 vCPUs (AMD EPYC).", "r²SCAN phonons and stiffness of the unstrained crystal, in VASP (32 atoms): 1,911 s on 32 vCPUs (AMD EPYC).", "r²SCAN phonons and stiffness of the strained crystal, in VASP (32 atoms): 3,145 s on 32 vCPUs (Intel Xeon).", "PBEsol relaxation of the crystal, in VASP (2 atoms): 19 s on 16 vCPUs (Intel Xeon).", "PBEsol relaxations along the path, in VASP (2 atoms): 398 s on 16 vCPUs (AMD EPYC).", "RPBE relaxation of the crystal, in VASP (2 atoms): 25 s on 16 vCPUs (AMD EPYC).", "RPBE relaxations along the path, in VASP (2 atoms): 203 s on 16 vCPUs (AMD EPYC)."]}